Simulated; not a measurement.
{"material": "amorphous Ge₂₂Se₇₈", "family": "chalcogenide glasses", "design": {"Ge": 22, "As": 0, "Sb": 0, "Si": 0, "Ga": 0, "chalcogens": {"Se": 100}}, "nominal_atomic_percent": {"Ge": 22, "Se": 78.0}, "method": "One small cell of this glass, which a learned potential quenched from the melt. r²SCAN-D3 in the DFT code relaxed the atoms without spin, in a cell whose volume the potential had set, and HSE06 was run on the result. A gap lies between a cell's highest filled and lowest empty levels at Γ. The gap without tail states leaves about four orbitals per hundred atoms out of each band. The formation energy is from the elements' crystals, with no correction. The quench is many orders of magnitude faster than any real melt's, and the glass has no hydrogen or pores, so a deposited film may be denser or lighter. This composition may crystallise or unmix when it is really melted. In tests r²SCAN-D3 lowered the potential's resting cells by 20 to 75 meV/atom, so the potential's structures are approximate.", "check_against_measurements": "None of these values has been checked against measurements.", "atoms_in_the_cell": {"Ge": 18, "Se": 63}, "shows_crystalline_order": false, "formation_energy_ev_per_atom": -0.111, "r2scan_gap_ev": 1.387, "r2scan_gap_without_tail_states_ev": 1.855, "hse06_gap_ev": 1.992, "hse06_gap_without_tail_states_ev": 2.484, "relaxation": {"converged": true, "steps": 44, "energy_change_ev": -2.079, "largest_force_left_ev_per_angstrom": 0.04}, "structure_from_the_learned_potential": {"cubic_cell_side_angstrom": 13.84, "positions_angstrom": {"Ge": [[2.834, 3.798, 10.513], [2.263, 11.072, 12.792], [10.706, 5.596, 8.513], [12.322, 12.102, 6.393], [1.204, 8.444, 0.636], [4.545, 3.319, 4.683], [7.287, 6.78, 1.826], [9.55, 1.89, 11.452], [5.467, 6.81, 4.336], [9.105, 13.062, 6.321], [7.222, 1.309, 9.516], [9.671, 13.338, 0.438], [1.591, 2.467, 5.386], [10.332, 5.477, 3.264], [12.969, 6.273, 1.97], [0.533, 5.023, 7.956], [4.263, 10.006, 10.304], [7.445, 1.136, 3.622]], "Se": [[7.545, 7.357, 8.101], [12.634, 7.92, 6.559], [7.555, 8.16, 13.738], [7.493, 0.974, 5.972], [2.436, 4.369, 4.235], [1.927, 10.14, 10.64], [10.315, 4.099, 11.839], [10.777, 0.035, 2.477], [7.247, 8.41, 10.181], [5.022, 6.073, 2.099], [3.045, 3.88, 0.317], [5.041, 7.795, 10.717], [3.782, 8.401, 4.966], [7.026, 12.814, 2.733], [0.889, 12.976, 4.029], [9.528, 1.587, 9.099], [0.848, 7.037, 12.584], [13.523, 9.371, 8.18], [9.399, 10.785, 11.888], [8.572, 11.986, 8.423], [3.851, 12.818, 12.518], [11.199, 0.329, 6.411], [9.564, 2.0, 2.877], [0.146, 1.358, 3.813], [9.701, 7.355, 13.165], [0.269, 2.72, 7.366], [3.672, 1.397, 5.795], [9.899, 10.988, 0.325], [4.196, 4.701, 12.273], [9.223, 11.159, 4.851], [5.556, 11.377, 11.804], [11.728, 10.921, 8.38], [8.737, 4.914, 1.587], [10.884, 4.081, 6.659], [12.793, 5.623, 9.653], [3.257, 9.544, 0.459], [5.705, 5.011, 5.913], [0.487, 6.385, 5.982], [5.774, 2.622, 2.763], [10.555, 8.782, 11.504], [2.692, 5.468, 8.84], [0.708, 3.217, 11.41], [7.535, 7.939, 3.9], [12.363, 4.244, 3.026], [11.036, 0.438, 12.564], [7.307, 13.665, 0.529], [9.213, 5.057, 5.319], [1.681, 2.182, 13.285], [4.605, 10.41, 7.966], [9.001, 5.044, 10.128], [9.846, 7.718, 7.752], [1.277, 7.061, 2.541], [3.864, 1.816, 9.673], [12.768, 5.978, 13.428], [7.237, 1.602, 11.873], [3.905, 8.244, 7.295], [0.175, 11.873, 13.592], [6.464, 13.009, 8.76], [11.531, 10.851, 4.526], [11.23, 7.645, 2.867], [0.819, 12.551, 6.33], [13.236, 9.979, 0.936], [5.7, 2.914, 8.651]]}}, "structure_relaxed_by_dft": {"cubic_cell_side_angstrom": 13.84, "positions_angstrom": {"Ge": [[2.75, 3.534, 10.52], [2.716, 10.976, 12.539], [10.551, 5.36, 8.412], [12.382, 12.012, 6.596], [1.162, 8.989, 0.932], [4.465, 3.45, 4.48], [7.211, 6.978, 1.836], [9.46, 1.846, 11.686], [5.302, 6.942, 4.302], [9.068, 13.054, 6.226], [7.134, 1.4, 9.732], [9.895, 13.04, 0.678], [1.712, 2.282, 5.207], [10.139, 5.519, 3.323], [12.743, 6.55, 2.089], [0.487, 4.837, 7.812], [4.414, 9.815, 9.85], [7.402, 1.205, 3.428]], "Se": [[7.46, 7.125, 8.166], [12.583, 7.817, 6.537], [7.361, 8.468, 0.032], [7.568, 1.047, 5.78], [2.26, 4.166, 3.863], [2.164, 10.407, 10.302], [10.353, 4.027, 11.914], [10.601, 0.066, 2.787], [7.0, 7.853, 10.462], [4.926, 6.309, 2.032], [2.644, 4.16, 0.154], [4.709, 7.496, 10.3], [3.707, 8.702, 4.613], [6.966, 12.792, 2.759], [1.531, 12.575, 4.734], [9.454, 1.38, 9.361], [13.312, 8.635, 13.116], [13.329, 9.07, 8.467], [10.827, 11.083, 11.891], [8.076, 12.012, 8.168], [4.502, 12.502, 12.291], [11.187, 0.209, 6.632], [9.369, 2.018, 2.367], [0.511, 0.664, 3.913], [9.636, 7.766, 13.288], [0.226, 2.605, 7.042], [3.896, 1.531, 5.732], [11.03, 10.972, 0.368], [4.246, 4.181, 12.278], [9.526, 10.946, 5.123], [5.906, 10.794, 11.461], [11.663, 10.682, 8.45], [8.718, 5.19, 1.427], [10.608, 3.84, 6.54], [12.687, 5.222, 9.462], [3.345, 9.081, 13.838], [5.292, 5.191, 5.906], [0.587, 6.505, 6.066], [5.893, 2.911, 2.674], [10.05, 8.796, 11.329], [2.479, 5.343, 8.988], [0.694, 2.763, 11.448], [7.475, 7.901, 4.019], [12.191, 4.377, 2.88], [11.025, 0.637, 12.961], [7.493, 13.03, 0.507], [8.923, 4.746, 5.221], [1.661, 2.113, 13.506], [4.899, 10.269, 7.584], [9.037, 5.066, 10.286], [9.718, 7.497, 7.688], [1.031, 7.426, 2.7], [3.846, 1.807, 9.313], [12.811, 6.381, 13.572], [7.141, 1.589, 12.109], [3.18, 8.748, 6.849], [0.64, 11.886, 13.292], [6.202, 13.297, 8.665], [11.764, 11.116, 4.452], [11.0, 7.745, 3.199], [0.845, 12.383, 6.964], [0.797, 11.224, 1.702], [5.749, 3.127, 8.808]]}}, "run_times": ["a learned potential's quench at 0.5 K/ps in LAMMPS, 4 melts to a run, 4 runs (400 atoms): 4,213 to 5,123 s each on 4 vCPUs (AMD EPYC, Intel Xeon).", "a learned potential's quench of 6 small cells in LAMMPS (81 atoms): 187 s on 4 vCPUs (AMD EPYC).", "r²SCAN-D3 relaxation, 6 runs (79 to 81 atoms): 133 to 459 s each on 16 vCPUs (AMD EPYC, Intel Xeon).", "r²SCAN-D3 single point, 6 runs (79 to 81 atoms): 9 to 28 s each on 16 vCPUs (AMD EPYC, Intel Xeon).", "HSE06 single point, 6 runs (79 to 81 atoms): 31 to 62 s each on 16 vCPUs (AMD EPYC, Intel Xeon)."]}